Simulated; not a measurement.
{"formula": "Cs3NaGe4", "space_group": "Cmcm", "property": "Bader charges", "method": {"name": "r²SCAN, with Bader's analysis of the density", "program": "our DFT code", "known_error": "In our tests on over 100 crystals, our DFT code's and VASP's mean charges of an element differed by 0.01 e in the median, and by about 0.3 e at most, in perchlorates, where our DFT code's match a calculation with all the electrons."}, "notes": ["Sites are numbered by element in the order of the structure's list, and are given only where an element's atoms differ by 0.05 e or more.", "A Bader charge is not an oxidation state: in a salt it's usually smaller, and in an alloy it also counts how the atoms share the space.", "Our own script averages the atoms' charges, and gives any maximum of the density on a bond between two like atoms of a non-metal or metalloid to those atoms.", "The remaining notes are on the crystal's structure and ground state.", "The gap in r²SCAN is typically 20 to 30% too narrow, by our tests."], "values": {"mean_charges_e": {"Cs": 0.71, "Na": 0.79, "Ge": -0.73}, "charges_of_unlike_sites_e": {"Ge1": -0.69, "Ge2": -0.77}, "mean_basin_volumes_Å3": {"Cs": 41.3, "Na": 10.8, "Ge": 38.6}}, "structure": {"cell": {"a": 6.945, "b": 16.173, "c": 10.295}, "sites": [["Cs", "4c", 0, 0.2381, 0.25], ["Cs", "8f", 0, 0.3871, 0.554], ["Na", "4a", 0, 0, 0], ["Ge", "8f", 0, 0.166, 0.6274], ["Ge", "8g", 0.191, 0.9461, 0.25]], "relaxed_in": "r²SCAN", "starting_structure": "a guess, made by putting other elements into another crystal's structure, and relaxing or resizing it with learned potentials"}, "ground_state": {"method": "r²SCAN", "program": "our DFT code", "energy_above_hull_meV_per_atom": 0, "magnetic_order": "none"}, "run_times": {"this_property": ["Our DFT code, r²SCAN single point with Bader charges (16 atoms, 72 k-points): 53 s on 4 vCPUs (Intel Xeon)."]}}